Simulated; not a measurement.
{"subject": "Segregation of Ru to the Σ5 (001) twist boundary of Mo (bcc)", "series": ["Guests at the Σ5 (001) twist boundary of Mo (bcc), in which the guest changes", "Ru at the grain boundaries of Mo (bcc), in which the boundary changes", "Ru at the Σ5 (001) twist boundary of bcc metals, in which the host changes"], "method": "Plane-wave PAW r²SCAN, at a cutoff of 450 eV, with no spin–orbit coupling, zero-point energy or entropy. The periodic cell has 164 sites and one guest for every 0.99 nm² of the boundary, 10.0 Å from its images. Its size is fixed, and its second boundary, whose atoms are held, is 13.1 Å away. The learned potential PET-MAD proposed forms at the boundary from 29 starts. r²SCAN relaxed 7 of those forms, mostly the likeliest to be lowest. The perfect crystal, in a cell of 128 sites, was searched likewise. The starts had the guest both on sites and in holes, and an atom that it replaces goes to the perfect crystal. The boundary has more symmetry than the whole cell, so some of the forms that were relaxed may be near copies. Only the lowest of any that match is listed. A guest beside a vacancy wasn't tried, and a large one may lie lower there. Relaxations ran to 0.015 eV/Å, looser than the program's default, on 4 k-points with a Gaussian smearing of 0.25 eV. Each energy is a single point on 22 k-points, at a smearing of 0.15 eV, with a search for lower electronic states, extrapolated to no smearing. In those the program solves a few k-points and interpolates to the rest, which isn't its default, and the search's trials take a coarser mesh. The other cells' meshes are about as dense. The other methods are such single points on r²SCAN's lowest structures, scaled to their own volume of Mo: PBEsol (360 eV, lengths × 0.9932) and RPBE (360 eV, lengths × 1.008). Neighbours are an element's atoms up to 1.25 times as far as its nearest. A segregation energy is a form's energy less that of the guest's lowest form in the perfect crystal, so a negative one means that the boundary binds it. Whether the guest would dissolve or precipitate isn't tested.", "known_errors": "In our tests on 14 cases in metals, twice the area moved the lowest segregation energy by 0.04 eV on average (6% of the mean size, and at most 0.20 eV), and the change in the work of separation by 0.05 eV on average (5% of the mean size, and at most 0.39 eV). Harder searches on other potentials found a form over 0.05 eV lower, in the bulk or at the boundary, in none of 40 random cases, and on the faces in 1 of 40.", "lab_check": "This sort missed its lab check, of segregation energies in metals. Differences between guests' enthalpies in one metal were off by 0.43 eV, or 139% of their measured size. The median of three of our higher-energy boundaries stood for a polycrystal. Ours is the lowest site's energy at 0 K, while a measurement is made hot, and averages over many sites.", "clean_boundary": {"method": "r²SCAN", "crystal": "bcc", "sigma": 5, "disorientation_deg": 36.87, "energy_J_m2": 2.285, "excess_volume_A": 0.18, "work_of_separation_J_m2": 4.71, "roomiest_hole_radius_A": 2.09, "roomiest_hole_radius_in_the_bulk_A": 1.76, "repeat_in_coincidence_cells": 1, "found_by": "A search of 1,030 trials on interatomic potentials, ranked by the learned PET-MAD, varied the grains' slide, the boundary's number of atoms and its repeat, at the crystal's composition. r²SCAN relaxed the lowest candidates, and this is the lowest of those that ended soundly, or the simplest that ties with it. Another form lies within 3% of its energy."}, "in_the_perfect_crystal": [{"form": "in place of Mo", "r²SCAN": {"site_without_the_guest": {"neighbours": "14 Mo at a mean 2.91 Å", "Voronoi_volume_A3": 15.6}, "guest_to_neighbours_A": {"Mo": [2.74, 2.74, 2.74, 2.74, 2.74, 2.74, 2.74, 2.74, 3.12, 3.12, 3.12, 3.12, 3.12, 3.12]}, "guest_Voronoi_volume_A3": 15.7, "largest_move_of_the_host_A": 0.03, "guest_Bader_charge_e": -0.86, "guest_Hirshfeld_moment_muB": 0.0}, "PBEsol": {"guest_Hirshfeld_moment_muB": 0.0}, "RPBE": {"guest_Hirshfeld_moment_muB": 0.0}}], "at_the_boundary": [{"form": "in place of Mo, 0.4 Å from the plane", "r²SCAN": {"site_without_the_guest": {"neighbours": "10 Mo at a mean 2.78 Å", "Voronoi_volume_A3": 15.8}, "guest_to_neighbours_A": {"Mo": [2.47, 2.56, 2.65, 2.69, 2.7, 2.71, 2.87, 2.91, 2.95, 3.0]}, "guest_Voronoi_volume_A3": 15.5, "largest_move_of_the_host_A": 0.09, "guest_Bader_charge_e": -0.87, "guest_Hirshfeld_moment_muB": 0.0, "segregation_energy_eV": -1.13}, "PBEsol": {"guest_Hirshfeld_moment_muB": 0.0}, "RPBE": {"guest_Hirshfeld_moment_muB": 0.0}}, {"form": "in place of Mo, 1.9 Å from the plane", "r²SCAN": {"site_without_the_guest": {"neighbours": "11 Mo at a mean 2.83 Å", "Voronoi_volume_A3": 15.9}, "guest_to_neighbours_A": {"Mo": [2.46, 2.59, 2.67, 2.67, 2.77, 2.89, 2.93, 2.96, 3.0, 3.02, 3.05]}, "guest_Voronoi_volume_A3": 15.9, "largest_move_of_the_host_A": 0.22, "guest_Bader_charge_e": -0.85, "guest_Hirshfeld_moment_muB": 0.0, "segregation_energy_eV": -1.09}}, {"form": "in place of Mo, 1.9 Å from the plane (the tightest site)", "r²SCAN": {"site_without_the_guest": {"neighbours": "13 Mo at a mean 2.87 Å", "Voronoi_volume_A3": 15.3}, "guest_to_neighbours_A": {"Mo": [2.66, 2.66, 2.66, 2.67, 2.69, 2.69, 2.77, 2.77, 2.99, 3.01, 3.02, 3.27, 3.27]}, "guest_Voronoi_volume_A3": 15.1, "largest_move_of_the_host_A": 0.17, "guest_Bader_charge_e": -0.91, "guest_Hirshfeld_moment_muB": 0.0, "segregation_energy_eV": -0.75}}, {"form": "in place of Mo, on the plane (the roomiest site)", "r²SCAN": {"site_without_the_guest": {"neighbours": "12 Mo at a mean 2.93 Å", "Voronoi_volume_A3": 17.3}, "guest_to_neighbours_A": {"Mo": [2.63, 2.64, 2.78, 2.79, 2.85, 2.85, 2.86, 2.86, 3.02, 3.03, 3.23, 3.24]}, "guest_Voronoi_volume_A3": 16.9, "largest_move_of_the_host_A": 0.18, "guest_Bader_charge_e": -0.7, "guest_Hirshfeld_moment_muB": 0.0, "segregation_energy_eV": -0.64}}], "lowest_form": {"segregation_energy_eV": {"r²SCAN": -1.13, "PBEsol": -1.09, "RPBE": -1.06}, "agreement": "The methods agree on the sign. In r²SCAN, PBEsol and RPBE the boundary binds the guest. They span 0.07 eV, or 6% of the largest."}, "cohesion": {"method": "The cell is parted at the weakest cut that was found for the clean boundary (others may be as weak) by 13 Å of vacuum, with a dipole correction, and relaxed. The change in the work of separation is the guest's energy on the faces less that in its lowest form at the boundary (Rice and Wang's measure), so a positive one strengthens it and a negative one embrittles it. This is ideal brittle parting, with no plasticity, and it matters only as far as the guest gathers there. r²SCAN relaxed 7 of the potential's forms on the faces.", "lab_check": "This sort passed its lab check, of the sign of a guest's effect on cohesion in metals. Most of those measurements are loose, and the size of the change is unchecked.", "doubts": ["Some of these results are doubtful; see the notes after them."], "with_the_guest_in_its_lowest_form_on_or_just_under_either_face": {"form": "in place of Mo, in the outermost plane of a face", "r²SCAN": {"site_without_the_guest": {"neighbours": "6 Mo at a mean 2.76 Å"}, "guest_to_neighbours_A": {"Mo": [2.58, 2.59, 2.59, 2.59, 2.9, 2.98, 2.99]}, "largest_move_of_the_host_A": 0.39, "guest_Bader_charge_e": -0.76, "guest_Hirshfeld_moment_muB": 0.0, "change_in_work_function_eV": -0.11, "segregation_energy_eV": -1.03}, "PBEsol": {"guest_Hirshfeld_moment_muB": 0.0}, "RPBE": {"guest_Hirshfeld_moment_muB": 0.0}, "change_in_work_of_separation_eV_per_guest": {"r²SCAN": 0.1, "PBEsol": 0.05, "RPBE": 0.01}, "at_this_coverage": {"r²SCAN": {"J_m2": 0.02, "percent_of_the_clean_work": 0.3}}, "agreement": "In r²SCAN it raises the work of separation of the boundary. In PBEsol and RPBE the value is within 0.05 eV of zero. They span 0.09 eV, or 90% of the largest."}, "with_the_guest_left_where_that_cut_finds_it": {"form": "in place of Mo, in the outermost plane of a face", "r²SCAN": {"site_without_the_guest": {"neighbours": "5 Mo at a mean 2.61 Å"}, "guest_to_neighbours_A": {"Mo": [2.55, 2.55, 2.55, 2.56, 2.78]}, "largest_move_of_the_host_A": 0.49, "guest_Bader_charge_e": -0.83, "guest_Hirshfeld_moment_muB": 0.37, "change_in_work_function_eV": 0.18, "segregation_energy_eV": -0.78}, "PBEsol": {"guest_Hirshfeld_moment_muB": 0.0}, "RPBE": {"guest_Hirshfeld_moment_muB": 0.0}, "change_in_work_of_separation_eV_per_guest": {"r²SCAN": 0.35, "PBEsol": 0.38, "RPBE": 0.26}, "at_this_coverage": {"r²SCAN": {"J_m2": 0.06, "percent_of_the_clean_work": 1.2}}, "agreement": "The methods agree on the sign. In r²SCAN, PBEsol and RPBE it raises the work of this parting, which isn't the easiest. They span 0.12 eV, or 32% of the largest."}, "notes_on_the_results": {"doubts": ["The host's moves on the faces count from a stored cell, which moves by up to 0.5 Å with no guest."]}}, "structure": {"about": "The lowest form at the boundary, relaxed in r²SCAN, in Å, from the guest outwards. The boundary is normal to z.", "cell": [[9.964, 0.0, 0.0], [0.0, 9.964, 0.0], [-1.984, 1.984, 26.197]], "atoms": "Ru 0.00 0.00 0.00; Mo -0.43 -0.80 2.30; Mo -1.07 1.93 -1.29; Mo 2.25 0.58 -1.26; Mo 1.85 -1.77 0.82; Mo -1.90 -1.21 -1.48; Mo 1.12 2.47 0.04; Mo 0.96 -2.28 -1.46; Mo -2.85 0.42 0.38; Mo 0.09 -0.17 -2.95; Mo -0.96 -2.81 0.42; Mo -1.23 2.09 2.13; Mo 2.44 0.44 2.16; Mo 0.61 1.28 3.84; Mo 1.07 2.72 -2.95; Mo -2.88 0.78 -2.98; Mo -3.31 -1.61 2.35; Mo 1.66 3.37 2.33; Mo -0.65 4.30 0.82; Mo 0.60 -3.70 2.37; Mo 3.07 -1.21 -2.98; Mo -0.93 -3.20 -2.98; Mo 4.34 -0.66 0.83; Mo 1.62 -1.70 3.83; Mo -2.38 0.29 3.83; Mo -3.84 -2.45 0.04; Mo -3.14 3.22 0.83; Mo 4.02 2.18 0.41; Mo -1.39 -2.72 3.83; Mo -0.91 1.78 -4.51; Mo -4.79 -0.15 -1.49; Mo 2.08 0.77 -4.50; Mo 0.19 4.82 -1.49; Mo 3.06 3.74 -1.50; Mo -4.00 2.71 -1.49; Mo -1.91 -1.21 -4.55; Mo 3.90 -3.05 -1.28; Mo 2.16 -4.64 0.44; Mo -4.38 1.28 2.38; Mo 1.08 -2.21 -4.55; Mo 3.73 -2.86 2.15; Mo -1.91 3.78 -2.99; Mo -2.74 -4.35 -1.29; Mo 4.06 1.78 -2.99; Mo -3.91 -2.25 -2.97; Mo -0.40 -0.72 5.41; Mo 2.10 -4.21 -2.98; Mo -2.54 -4.54 2.15; Mo 3.59 2.25 3.84; Mo -0.44 4.26 3.81; Mo 2.58 0.28 5.37; Mo 4.55 -0.72 3.82; Mo -1.38 2.27 5.37; Mo -3.35 3.28 3.82; Mo 0.09 -0.22 -6.11; Mo 1.60 3.27 5.41; Mo 4.52 4.17 2.35; Mo 2.59 -4.68 3.84; Mo 0.60 -3.71 5.42; Mo -3.38 -1.71 5.41; Mo -3.91 2.77 -4.56; Mo 3.07 3.77 -4.56; Mo 1.08 2.77 -6.10; Mo -2.90 0.78 -6.12; Mo -2.90 -4.21 -4.51; Mo 5.07 -0.22 -4.55; Mo 4.07 -3.20 -4.51; Mo -4.38 -3.70 3.84; Mo 0.09 -5.20 -4.55; Mo 3.07 -1.21 -6.11; Mo -0.91 -3.20 -6.12; Mo -4.96 -4.95 0.03; Mo 3.60 -2.71 5.37; Mo -4.38 1.27 5.43; Mo 0.60 1.27 6.98; Mo 1.59 -1.71 6.98; Mo -2.39 0.28 6.98; Mo -1.91 3.77 -6.12; Mo 4.07 1.78 -6.13; Mo -3.90 -2.21 -6.11; Mo -1.39 -2.71 6.98; Mo 2.08 -4.20 -6.12; Mo 5.07 -5.16 -2.97; Mo -2.40 5.27 5.36; Mo -0.90 1.78 -7.67; Mo 2.08 0.78 -7.66; Mo -1.91 -1.20 -7.72; Mo 1.08 -2.22 -7.71; Mo 3.59 2.27 6.98; Mo -0.40 4.27 6.96; Mo -3.39 3.27 6.97; Mo -0.41 -0.72 8.58; Mo -5.38 4.26 5.42; Mo -5.38 -0.72 6.97; Mo 2.59 0.28 8.53; Mo -1.40 2.28 8.53; Mo -4.38 -3.71 6.97; Mo -3.90 2.76 -7.72; Mo 2.59 5.26 6.98; Mo 3.07 3.78 -7.72; Mo 5.07 -0.22 -7.68; Mo -2.90 -4.20 -7.66; Mo 4.08 -3.21 -7.67; Mo 0.08 -0.25 -9.26; Mo 0.09 -5.20 -7.68; Mo 1.59 3.26 8.54; Mo -3.39 -1.72 8.54; Mo 0.61 -3.71 8.58; Mo 5.07 -5.20 -6.12; Mo 3.59 -2.71 8.53; Mo -4.37 1.27 8.58; Mo 1.11 2.77 -9.25; Mo -2.90 0.78 -9.26; Mo 3.06 -1.21 -9.25; Mo -0.90 -3.17 -9.27; Mo -1.92 3.77 -9.25; Mo 0.60 1.25 10.11; Mo -3.88 -2.21 -9.25; Mo 4.08 1.82 -9.27; Mo -2.39 5.26 8.52; Mo 2.08 -4.20 -9.26; Mo 1.56 -1.72 10.13; Mo -2.39 0.28 10.12; Mo -1.36 -2.71 10.13; Mo -0.80 1.84 -10.74; Mo 2.08 0.78 -10.72; Mo -0.40 4.28 10.11; Mo -5.39 4.26 8.58; Mo 3.62 2.27 10.13; Mo -3.43 3.26 10.13; Mo -2.05 -1.06 -10.94; Mo 1.24 -2.36 -10.94; Mo -5.38 -0.70 10.11; Mo -4.38 -3.73 10.11; Mo 2.59 5.26 10.12; Mo 5.06 -5.23 -9.27; Mo -0.55 -0.57 11.80; Mo 4.97 -0.28 -10.74; Mo -3.74 2.62 -10.94; Mo 2.59 0.27 11.58; Mo -2.90 -4.20 -10.72; Mo -1.33 2.37 11.61; Mo 4.18 -3.14 -10.74; Mo -0.01 -5.26 -10.74; Mo 2.93 3.92 -10.94; Mo 1.53 3.16 11.61; Mo -3.45 -1.82 11.61; Mo 0.15 -0.46 -12.28; Mo 0.75 -3.86 11.80; Mo 3.65 -2.61 11.61; Mo -4.23 1.12 11.80; Mo -0.97 -2.96 -12.28; Mo 1.16 2.35 -12.67; Mo -2.39 5.26 11.58; Mo 3.00 -0.79 -12.67; Mo 4.01 2.02 -12.28; Mo -1.65 1.34 -13.06; Mo -3.82 -2.63 -12.67; Mo -5.53 4.41 11.80; Mo 0.83 -4.76 -13.06; Mo 3.33 -3.64 -13.06; Mo -1.98 -5.77 -12.67; Mo 5.81 0.22 -13.06; Mo 5.13 -5.44 -12.28"}, "run_times": ["relaxations with the learned potential PET-MAD, which propose the guest's sites, 3 runs (128 to 164 atoms): 114 to 149 s each on 16 vCPUs (AMD EPYC, Intel Xeon).", "r²SCAN relaxation, 4 runs (128 to 129 atoms): 177 to 590 s each on 8 vCPUs (AMD EPYC).", "r²SCAN single point, with a search for lower electronic states, in the DFT code, 2 runs (128 to 164 atoms): 340 to 1,461 s each on 16 vCPUs (AMD EPYC).", "r²SCAN single point, with a search for lower electronic states, in the DFT code, 2 runs (128 to 164 atoms): 47 to 82 s each on one H200.", "PBEsol stresses of the perfect crystal, for its lattice, in the DFT code (1 atoms): 5 s on 16 vCPUs (AMD EPYC).", "PBEsol single point, with a search for lower electronic states, in the DFT code, 2 runs (128 atoms): 25 to 27 s each on one H200.", "RPBE stresses of the perfect crystal, for its lattice, in the DFT code (1 atoms): 4 s on 16 vCPUs (AMD EPYC).", "RPBE single point, with a search for lower electronic states, in the DFT code, 2 runs (128 atoms): 15 to 18 s each on one H200.", "r²SCAN relaxation, 9 runs (164 atoms): 276 to 1,252 s each on 16 vCPUs (AMD EPYC, Intel Xeon).", "r²SCAN single point, with a search for lower electronic states, in the DFT code, 8 runs (164 atoms): 43 to 148 s each on one H100.", "PBEsol single point, with a search for lower electronic states, in the DFT code, 5 runs (164 atoms): 25 to 35 s each on one H100.", "RPBE single point, with a search for lower electronic states, in the DFT code, 5 runs (164 atoms): 26 to 42 s each on one H100.", "r²SCAN relaxation (164 atoms): 37 s on one H200.", "r²SCAN relaxation, 10 runs (164 to 165 atoms): 24 to 41 s each on one H100."]}